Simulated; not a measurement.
{"material": "amorphous Ta₄₀Si₃₉Y₁₂Ti₉ oxide", "family": "silicate, aluminate and oxynitride glasses", "design": {"Al": 0, "Mg": 0, "Sr": 0, "La": 0, "Y": 12, "Sc": 0, "Ta": 40, "Ti": 9, "nitrogen": 0}, "nominal_atomic_percent": {"Ta": 12.74, "Si": 12.42, "Y": 3.82, "Ti": 2.87, "O": 68.15}, "method": "One small cell of this glass, which a learned potential quenched from the melt. r²SCAN in the DFT code relaxed the atoms without spin, in a cell whose volume the potential had set, and HSE06 was run on the result. A gap lies between a cell's highest filled and lowest empty levels at Γ, so tail and defect states count. The formation energy is from the elements' crystals and O₂ and N₂ molecules, with no correction. The quench is many orders of magnitude faster than any real melt's, and the glass has no hydrogen or pores, so a deposited film may be denser or lighter. This composition may crystallise or unmix when it is really melted.", "check_against_measurements": "None of these values has been checked against measurements.", "atoms_in_the_cell": {"O": 55, "Si": 10, "Ta": 10, "Ti": 2, "Y": 4}, "shows_crystalline_order": false, "formation_energy_ev_per_atom": -3.048, "r2scan_gap_ev": 3.547, "hse06_gap_ev": 4.822, "relaxation": {"converged": true, "steps": 29, "energy_change_ev": -0.603, "largest_force_left_ev_per_angstrom": 0.04}, "structure_from_the_learned_potential": {"cubic_cell_side_angstrom": 10.672, "positions_angstrom": {"O": [[9.328, 9.233, 9.905], [0.925, 2.932, 10.465], [0.476, 0.2, 6.887], [9.165, 1.584, 0.283], [7.646, 3.005, 9.48], [1.337, 5.747, 7.096], [6.237, 6.635, 2.845], [1.313, 2.604, 4.997], [1.029, 0.707, 1.313], [6.093, 8.489, 9.465], [5.938, 5.821, 5.241], [6.242, 5.433, 9.791], [3.284, 6.419, 8.896], [2.173, 7.231, 2.861], [2.988, 2.881, 7.601], [5.666, 7.061, 7.47], [7.669, 8.43, 4.508], [9.807, 4.213, 9.112], [10.019, 2.614, 3.24], [0.15, 0.506, 9.454], [8.745, 6.473, 9.809], [9.639, 10.623, 2.5], [0.762, 4.955, 3.779], [0.412, 8.873, 0.922], [4.771, 2.561, 5.708], [4.968, 4.548, 7.375], [7.55, 5.245, 7.296], [8.204, 5.508, 3.82], [2.864, 8.543, 7.096], [4.423, 10.454, 10.163], [0.844, 6.78, 9.66], [0.112, 8.373, 7.724], [3.217, 1.903, 0.687], [6.494, 0.4, 5.55], [9.377, 0.758, 4.969], [7.513, 2.696, 5.714], [1.819, 9.498, 4.824], [8.935, 1.314, 7.94], [1.734, 3.041, 2.383], [3.129, 0.408, 6.397], [7.598, 1.537, 3.187], [10.352, 7.416, 3.668], [5.465, 2.159, 8.339], [6.028, 9.851, 1.232], [6.94, 0.318, 9.523], [8.317, 9.733, 7.04], [6.046, 3.875, 3.495], [0.555, 2.609, 7.847], [3.404, 9.907, 2.137], [5.794, 1.993, 0.435], [8.598, 7.805, 1.478], [4.896, 1.319, 3.107], [0.097, 6.125, 1.487], [4.459, 7.204, 0.608], [4.437, 8.997, 5.04]], "Si": [[6.013, 5.626, 6.822], [9.15, 1.235, 3.428], [1.68, 2.185, 1.009], [6.561, 5.351, 3.804], [0.753, 3.335, 3.622], [3.082, 9.537, 5.793], [5.946, 9.882, 10.251], [4.585, 2.969, 7.245], [6.429, 1.888, 9.642], [0.789, 6.374, 2.971]], "Ta": [[7.997, 4.902, 9.079], [9.882, 9.998, 8.063], [6.111, 2.112, 4.349], [1.643, 1.659, 6.602], [8.447, 7.336, 3.279], [4.52, 0.665, 1.333], [5.029, 6.861, 9.574], [10.083, 7.364, 0.182], [10.041, 10.615, 0.522], [1.7, 7.29, 7.946]], "Ti": [[9.809, 2.308, 9.315], [8.12, 1.077, 6.249]], "Y": [[4.425, 7.997, 2.594], [6.38, 8.93, 6.15], [1.364, 9.501, 2.81], [1.506, 4.33, 8.806]]}}, "structure_relaxed_by_dft": {"cubic_cell_side_angstrom": 10.672, "positions_angstrom": {"O": [[9.042, 9.433, 9.908], [0.803, 2.916, 10.497], [0.494, 0.051, 6.914], [9.116, 1.555, 0.271], [7.613, 3.104, 9.524], [1.576, 5.774, 7.171], [6.309, 6.504, 2.781], [1.284, 2.445, 4.994], [0.985, 0.632, 1.306], [6.275, 8.676, 9.423], [5.859, 5.852, 5.225], [6.301, 5.543, 9.78], [3.445, 7.027, 9.04], [1.952, 7.187, 3.018], [2.921, 2.864, 7.554], [5.717, 7.174, 7.448], [7.293, 8.543, 4.083], [9.77, 4.126, 8.909], [9.973, 2.489, 3.25], [0.149, 0.46, 9.49], [8.874, 6.47, 9.684], [9.505, 10.542, 2.443], [0.656, 4.822, 3.914], [0.363, 8.735, 0.75], [4.849, 2.598, 5.771], [4.791, 4.683, 7.381], [7.429, 5.205, 7.263], [8.16, 5.451, 3.949], [2.631, 8.446, 6.714], [4.497, 10.526, 10.201], [0.966, 6.374, 9.725], [0.207, 8.347, 8.18], [3.109, 1.937, 0.663], [6.494, 0.404, 5.604], [9.327, 0.626, 4.961], [7.598, 2.649, 5.668], [1.93, 9.959, 4.592], [8.934, 1.228, 7.988], [1.651, 2.995, 2.396], [3.205, 0.336, 6.545], [7.546, 1.477, 3.219], [10.152, 7.241, 3.775], [5.371, 2.377, 8.437], [6.217, 9.999, 1.221], [6.887, 0.523, 9.482], [8.361, 9.607, 7.011], [6.016, 3.816, 3.543], [0.541, 2.452, 7.821], [3.574, 9.892, 2.026], [5.734, 2.11, 0.483], [8.639, 7.522, 1.429], [4.895, 1.248, 3.117], [0.094, 5.924, 1.593], [4.836, 7.475, 0.728], [4.486, 9.097, 4.954]], "Si": [[5.905, 5.706, 6.82], [9.094, 1.123, 3.434], [1.551, 2.138, 1.026], [6.529, 5.287, 3.841], [0.688, 3.213, 3.669], [3.084, 9.62, 5.64], [6.045, 10.037, 10.257], [4.511, 3.069, 7.26], [6.361, 2.055, 9.68], [0.667, 6.258, 3.139]], "Ta": [[8.001, 4.952, 9.017], [9.839, 9.935, 8.131], [6.09, 2.058, 4.364], [1.639, 1.499, 6.592], [8.324, 7.231, 3.216], [4.469, 0.811, 1.269], [5.226, 7.112, 9.687], [10.277, 7.087, 0.208], [9.932, 10.564, 0.516], [1.845, 7.331, 8.012]], "Ti": [[9.796, 2.226, 9.315], [8.128, 1.08, 6.249]], "Y": [[5.237, 8.535, 2.653], [6.421, 8.939, 6.089], [1.585, 9.338, 2.635], [1.389, 4.22, 8.746]]}}, "run_times": ["a learned potential's quench at 7 K/ps in LAMMPS, 4 melts to a run, 4 runs (398 to 399 atoms): 3,867 to 3,957 s each on 4 vCPUs (AMD EPYC).", "a learned potential's quench of 6 small cells in LAMMPS (82 atoms): 170 s on 4 vCPUs (AMD EPYC).", "r²SCAN relaxation, 6 runs (78 to 82 atoms): 47 to 307 s each on 16 vCPUs (AMD EPYC, Intel Xeon).", "r²SCAN single point, 6 runs (78 to 82 atoms): 8 to 27 s each on 16 vCPUs (AMD EPYC, Intel Xeon).", "HSE06 single point, 6 runs (78 to 82 atoms): 16 to 41 s each on 16 vCPUs (AMD EPYC, Intel Xeon)."]}